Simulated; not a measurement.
{"series": "Ordered monolayers: R = 11-aminoundecyl; bare Ag(111); 3.97 molecules per nm²", "what_changes": "the head", "about": "These values are gathered from the members' own records, and the series may have further members that aren't given here. A pair of members is compared in the methods that have both. The methods disagree on it if two put it in opposite orders, each by more than any stated margin, and it's otherwise too close to tell if one is within that margin. Signs are counted likewise. A percentage is null where the mean size is within the margin. Agreement between methods doesn't show that they're right.", "quantities": [{"quantity": "the energy of the equation, per molecule, in eV", "methods_and_checks": ["Plane-wave PAW DFT in VASP 6.6.1, at 0 K with no vibrations. rev-vdW-DF2 relaxed the structures, and r²SCAN+rVV10, optB88-vdW and BEEF-vdW are single points on those. These calculations missed our marks against measured monolayers, as their changes of work function are off by 69 to 87%, mostly too negative, and their energies are unchecked. A second, harder search of 55 random layers found a packing over 0.1 eV lower for 3 of them, by up to 0.3 eV (16%). It moved their changes of work function, which depend strongly on the packing, by about 0.14 eV (12%) on average, and by up to 1.6 eV."], "members": [{"member": "R–COOH → RCOO* + ½ H₂", "rev-vdW-DF2": -1.23, "r²SCAN+rVV10": -1.49, "optB88-vdW": -1.76, "BEEF-vdW": -0.67}, {"member": "R–PO(OH)₂ → RPO₃H* + ½ H₂", "rev-vdW-DF2": -2.05, "r²SCAN+rVV10": -2.35, "optB88-vdW": -2.6, "BEEF-vdW": -1.51}, {"member": "R–SH → RS* + ½ H₂", "rev-vdW-DF2": -1.66, "r²SCAN+rVV10": -1.85, "optB88-vdW": -2.07, "BEEF-vdW": -1.05}], "agreement": {"margin": 0.1, "all methods": {"on_each_member's_sign": {"agree": 3, "disagree": 0}, "on_each_pair's_order": {"agree": 3, "disagree": 0}}, "r²SCAN+rVV10 against rev-vdW-DF2": {"on_each_member's_sign": {"agree": 3, "disagree": 0}, "on_each_pair's_order": {"agree": 3, "disagree": 0}, "mean_difference": -0.25, "mean_absolute_difference_as_percent_of_the_mean_size": 15.2, "mean_absolute_difference_in_changes_between_members_as_percent_of_their_mean_size": 13.4}, "optB88-vdW against rev-vdW-DF2": {"on_each_member's_sign": {"agree": 3, "disagree": 0}, "on_each_pair's_order": {"agree": 3, "disagree": 0}, "mean_difference": -0.497, "mean_absolute_difference_as_percent_of_the_mean_size": 30.2, "mean_absolute_difference_in_changes_between_members_as_percent_of_their_mean_size": 17.1}, "BEEF-vdW against rev-vdW-DF2": {"on_each_member's_sign": {"agree": 3, "disagree": 0}, "on_each_pair's_order": {"agree": 3, "disagree": 0}, "mean_difference": 0.57, "mean_absolute_difference_as_percent_of_the_mean_size": 34.6, "mean_absolute_difference_in_changes_between_members_as_percent_of_their_mean_size": 8.5}}}, {"quantity": "the change of work function, in eV", "methods_and_checks": ["Plane-wave PAW DFT in VASP 6.6.1, at 0 K with no vibrations. rev-vdW-DF2 relaxed the structures, and r²SCAN+rVV10, optB88-vdW and BEEF-vdW are single points on those. These calculations missed our marks against measured monolayers, as their changes of work function are off by 69 to 87%, mostly too negative, and their energies are unchecked. A second, harder search of 55 random layers found a packing over 0.1 eV lower for 3 of them, by up to 0.3 eV (16%). It moved their changes of work function, which depend strongly on the packing, by about 0.14 eV (12%) on average, and by up to 1.6 eV."], "members": [{"member": "R–COOH → RCOO* + ½ H₂", "rev-vdW-DF2": -0.97, "r²SCAN+rVV10": -0.91, "optB88-vdW": -0.93, "BEEF-vdW": -0.73}, {"member": "R–PO(OH)₂ → RPO₃H* + ½ H₂", "rev-vdW-DF2": -1.09, "r²SCAN+rVV10": -1.05, "optB88-vdW": -1.05, "BEEF-vdW": -0.87}, {"member": "R–SH → RS* + ½ H₂", "rev-vdW-DF2": -0.71, "r²SCAN+rVV10": -0.63, "optB88-vdW": -0.67, "BEEF-vdW": -0.48}], "agreement": {"margin": 0.3, "all methods": {"on_each_member's_sign": {"agree": 3, "disagree": 0}, "on_each_pair's_order": {"agree": 1, "disagree": 0, "too_close_to_tell": 2}}, "r²SCAN+rVV10 against rev-vdW-DF2": {"on_each_member's_sign": {"agree": 3, "disagree": 0}, "on_each_pair's_order": {"agree": 1, "disagree": 0, "too_close_to_tell": 2}, "mean_difference": 0.06, "mean_absolute_difference_as_percent_of_the_mean_size": 6.5, "mean_absolute_difference_in_changes_between_members_as_percent_of_their_mean_size": null}, "optB88-vdW against rev-vdW-DF2": {"on_each_member's_sign": {"agree": 3, "disagree": 0}, "on_each_pair's_order": {"agree": 1, "disagree": 0, "too_close_to_tell": 2}, "mean_difference": 0.04, "mean_absolute_difference_as_percent_of_the_mean_size": 4.3, "mean_absolute_difference_in_changes_between_members_as_percent_of_their_mean_size": null}, "BEEF-vdW against rev-vdW-DF2": {"on_each_member's_sign": {"agree": 3, "disagree": 0}, "on_each_pair's_order": {"agree": 1, "disagree": 0, "too_close_to_tell": 2}, "mean_difference": 0.23, "mean_absolute_difference_as_percent_of_the_mean_size": 24.9, "mean_absolute_difference_in_changes_between_members_as_percent_of_their_mean_size": null}}}]}